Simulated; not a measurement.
{"material": "amorphous Si₉₁Ta₉ oxide", "family": "silicate, aluminate and oxynitride glasses", "design": {"Al": 0, "Mg": 0, "Sr": 0, "La": 0, "Y": 0, "Sc": 0, "Ta": 9, "Ti": 0, "nitrogen": 0}, "nominal_atomic_percent": {"Si": 29.89, "Ta": 2.96, "O": 67.16}, "method": "One small cell of this glass, which a learned potential quenched from the melt. r²SCAN in the DFT code relaxed the atoms without spin, in a cell whose volume the potential had set, and HSE06 was run on the result. A gap lies between a cell's highest filled and lowest empty levels at Γ, so tail and defect states count. The formation energy is from the elements' crystals and O₂ and N₂ molecules, with no correction. The quench is many orders of magnitude faster than any real melt's, and the glass has no hydrogen or pores, so a deposited film may be denser or lighter. This composition may crystallise or unmix when it is really melted.", "check_against_measurements": "None of these values has been checked against measurements.", "atoms_in_the_cell": {"O": 53, "Si": 24, "Ta": 2}, "shows_crystalline_order": false, "formation_energy_ev_per_atom": -2.909, "r2scan_gap_ev": 4.242, "hse06_gap_ev": 5.446, "relaxation": {"converged": true, "steps": 5, "energy_change_ev": -0.098, "largest_force_left_ev_per_angstrom": 0.054}, "structure_from_the_learned_potential": {"cubic_cell_side_angstrom": 10.694, "positions_angstrom": {"O": [[3.017, 2.619, 4.211], [7.196, 9.569, 2.702], [6.936, 0.854, 7.345], [2.278, 4.412, 9.996], [7.834, 6.408, 6.125], [8.367, 7.161, 9.65], [0.465, 0.008, 6.06], [4.773, 10.575, 8.406], [4.9, 4.023, 10.659], [9.301, 10.571, 4.089], [3.565, 2.216, 9.137], [8.802, 4.226, 1.128], [5.671, 6.958, 8.854], [2.34, 9.964, 2.292], [8.55, 3.376, 3.6], [7.486, 8.97, 5.214], [6.547, 0.617, 10.047], [2.439, 8.573, 4.607], [1.312, 3.994, 2.824], [3.69, 6.871, 6.913], [0.441, 6.556, 9.909], [2.022, 6.114, 1.275], [9.927, 6.766, 7.561], [3.078, 6.821, 9.524], [2.766, 5.958, 3.884], [4.214, 4.748, 8.308], [7.957, 2.781, 9.82], [3.457, 0.11, 0.008], [2.355, 1.652, 6.474], [3.815, 4.375, 2.225], [6.994, 7.02, 3.535], [7.787, 1.796, 1.534], [0.677, 1.462, 3.736], [2.383, 1.823, 1.77], [2.307, 10.575, 8.282], [0.803, 6.33, 5.831], [6.386, 3.911, 2.168], [0.9, 0.318, 0.217], [4.918, 1.926, 5.951], [7.304, 3.056, 5.899], [9.597, 4.594, 5.754], [7.027, 9.18, 8.58], [5.439, 6.283, 1.495], [6.865, 0.75, 4.664], [0.258, 1.282, 8.393], [9.649, 2.04, 5.593], [9.403, 4.818, 9.232], [10.508, 2.732, 10.494], [9.507, 7.228, 4.677], [9.139, 0.503, 10.257], [3.647, 0.119, 4.526], [4.535, 8.748, 2.955], [6.5, 8.332, 0.332]], "Si": [[7.875, 7.418, 4.863], [9.622, 6.218, 6.032], [10.591, 1.185, 9.981], [3.737, 3.784, 9.539], [9.202, 3.694, 10.331], [7.715, 10.17, 4.126], [2.268, 0.363, 1.086], [5.175, 4.678, 1.442], [1.308, 0.698, 7.288], [6.509, 1.642, 5.984], [6.367, 10.644, 8.563], [7.817, 1.377, 10.645], [4.216, 6.381, 8.411], [8.758, 3.342, 5.22], [7.879, 3.331, 2.148], [1.804, 2.469, 3.141], [3.498, 1.551, 5.311], [6.894, 7.852, 9.504], [1.91, 5.987, 10.333], [10.375, 0.817, 4.855], [2.438, 5.135, 2.508], [3.245, 9.562, 3.578], [9.703, 6.392, 9.091], [3.527, 0.567, 9.143]], "Ta": [[6.092, 8.017, 2.167], [2.44, 6.901, 5.445]]}}, "structure_relaxed_by_dft": {"cubic_cell_side_angstrom": 10.694, "positions_angstrom": {"O": [[3.044, 2.621, 4.223], [7.137, 9.616, 2.709], [6.95, 0.838, 7.351], [2.266, 4.404, 10.033], [7.837, 6.419, 6.064], [8.346, 7.141, 9.62], [0.47, 0.018, 6.071], [4.773, 10.591, 8.404], [4.892, 4.058, 10.663], [9.325, 10.585, 4.062], [3.556, 2.219, 9.162], [8.776, 4.249, 1.123], [5.641, 6.957, 8.858], [2.345, 9.961, 2.285], [8.528, 3.376, 3.601], [7.559, 8.972, 5.171], [6.565, 0.593, 10.057], [2.392, 8.594, 4.606], [1.316, 3.972, 2.823], [3.658, 6.858, 6.911], [0.418, 6.541, 9.906], [1.993, 6.115, 1.283], [9.892, 6.74, 7.551], [3.059, 6.804, 9.532], [2.766, 5.948, 3.878], [4.186, 4.741, 8.308], [7.955, 2.768, 9.824], [3.469, 0.109, 0.018], [2.374, 1.647, 6.488], [3.791, 4.357, 2.217], [7.095, 7.062, 3.454], [7.816, 1.801, 1.523], [0.718, 1.455, 3.754], [2.401, 1.813, 1.78], [2.291, 10.587, 8.306], [0.827, 6.33, 5.871], [6.37, 3.911, 2.17], [0.924, 0.342, 0.196], [4.935, 1.906, 5.973], [7.313, 3.058, 5.923], [9.594, 4.598, 5.743], [7.008, 9.161, 8.557], [5.399, 6.294, 1.55], [6.904, 0.765, 4.675], [0.258, 1.315, 8.389], [9.651, 2.043, 5.581], [9.391, 4.799, 9.226], [10.484, 2.732, 10.517], [9.56, 7.223, 4.677], [9.152, 0.49, 10.235], [3.632, 0.114, 4.53], [4.519, 8.723, 3.0], [6.502, 8.321, 0.325]], "Si": [[7.933, 7.432, 4.822], [9.606, 6.213, 6.021], [10.594, 1.201, 9.981], [3.722, 3.792, 9.556], [9.181, 3.696, 10.341], [7.74, 10.192, 4.113], [2.274, 0.364, 1.083], [5.163, 4.691, 1.45], [1.307, 0.712, 7.298], [6.533, 1.639, 5.996], [6.373, 10.64, 8.571], [7.838, 1.365, 10.64], [4.188, 6.373, 8.408], [8.752, 3.34, 5.214], [7.873, 3.335, 2.139], [1.837, 2.463, 3.153], [3.511, 1.544, 5.326], [6.878, 7.843, 9.495], [1.888, 5.979, 10.338], [10.39, 0.818, 4.853], [2.418, 5.125, 2.501], [3.235, 9.56, 3.58], [9.686, 6.372, 9.083], [3.522, 0.569, 9.151]], "Ta": [[6.096, 8.033, 2.165], [2.435, 6.908, 5.425]]}}, "run_times": ["a learned potential's quench at 7 K/ps in LAMMPS, 4 melts to a run, 4 runs (399 to 402 atoms): 3,241 to 3,907 s each on 4 vCPUs (AMD EPYC).", "a learned potential's quench of 6 small cells in LAMMPS (79 atoms): 209 s on 4 vCPUs (AMD EPYC).", "r²SCAN relaxation, 6 runs (79 to 80 atoms): 22 to 82 s each on 16 vCPUs (AMD EPYC, Intel Xeon).", "r²SCAN single point, 6 runs (79 to 80 atoms): 5 to 14 s each on 16 vCPUs (AMD EPYC, Intel Xeon).", "HSE06 single point, 6 runs (79 to 80 atoms): 13 to 33 s each on 16 vCPUs (AMD EPYC, Intel Xeon)."]}